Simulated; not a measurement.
{"formula": "Fr4AgBr3", "space_group": "Cmmm", "property": "band gap", "method": {"name": "HSE06, without phonons or spin–orbit coupling, but for the values that name the coupling", "program": "dft", "known_error": "In our tests on 80 compounds of Cu or Ag, HSE06 missed the measured gap by 0.35 eV on average, and was usually too narrow."}, "notes": ["The change that spin–orbit coupling makes to the gap is from HSE06 made self-consistent with it.", "Coordinates of k are in the reciprocal axes of the conventional cell.", "The remaining notes are on the crystal's structure and ground state.", "Nearly all the compounds of Fr from which the hull is built are copies of like elements' compounds, so a missing competing phase is likelier than usual."], "structure": {"cell": {"a": 10.51, "b": 14.806, "c": 5.223}, "sites": [["Fr", "4g", 0.2449, 0, 0], ["Fr", "4j", 0, 0.2482, 0.5], ["Ag", "2c", 0.5, 0, 0.5], ["Br", "2d", 0, 0, 0.5], ["Br", "4e", 0.25, 0.25, 0]], "relaxed_in": "r²SCAN+rVV10", "starting_structure": "a guess, made by putting other elements into another crystal's structure, with its cell estimated from like compounds, by learned potentials and a fit to DFT's volumes"}, "values": {"band_gap_eV": 2.33, "gap_type": "indirect", "valence_top_at": "zone-boundary point k = (0.5, 0.5, 0.5)", "conduction_bottom_at": "zone-boundary point k = (0.5, 0.5, 0)", "least_direct_gap_eV": 2.64, "least_direct_gap_at": "zone-boundary point k = (0.5, 0.5, 0.5)", "band_gap_with_spin_orbit_eV": 2.31, "least_direct_gap_with_spin_orbit_eV": 2.6}, "ground_state": {"method": "r²SCAN+rVV10", "program": "dft", "energy_above_hull_meV_per_atom": 115, "band_gap_eV": 2.07, "band_gap_with_spin_orbit_eV": 2.05, "magnetic_order": "none"}, "run_times": {"this_property": ["HSE06 single point with band energies (8 atoms, 45 k-points, bands at 7 k-points): 27 s on 32 vCPUs (Intel Xeon).", "HSE06 single point with band energies (8 atoms, 12 k-points, bands at 1 k-point): 12 s on 16 vCPUs (Intel Xeon).", "HSE06+SOC single point with band energies (8 atoms, 12 k-points, bands at 1 k-point): 6.4 min on 32 vCPUs (Intel Xeon).", "Together these used 3.7 vCPU-hours."]}}